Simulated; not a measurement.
{"material": "Fm-3m HfC(100) on P6₃/mmc BaNiO₃(11-20)", "family": "metals on semiconductors and insulators", "design": {"substrate": "BaNiO3", "film": "HfC", "fit": 1}, "method": "One abrupt interface between two stoichiometric slabs in vacuum, at 0 K, with the film strained to the substrate. Indices are on the axes of each space group's standard setting. Each crystal was relaxed beforehand in r²SCAN+rVV10 in VASP. The learned potential PET-MAD ranked its faces and endings, and with D3 chose the arrangement, and but for magnetic metals and some other magnets set the film's thinning and inner displacements and each slab's far face, which DFT holds as they are. r²SCAN+rVV10 in our DFT code (PAW, 480 eV, dipole correction) relaxed up to 6 Å on each side of the interface, and the same atoms of each slab alone, for up to three pairs of endings. The values are those of the pair with the highest work of separation less the cost of its two cuts, which is the potential's less what the bare slabs gain in DFT. Band edges are those of the unstrained bulk crystals in HSE06, plus any spin–orbit shift from r²SCAN in VASP, lined up by the atoms' potentials in each slab's middle, and followed to the interface along any field there.", "check_against_measurements": {"summary": "The barriers were compared with published measurements on 249 pairs, whatever face was measured and with a pair's two barriers related by its measured gap, and were 0.45 eV off for electrons and 0.53 for holes (root mean square), with the largest misses on wide gaps. Their differences between two substrates under one metal beat predicting none, though for electrons only narrowly without the gaps of over 5 eV, but those between two metals on one substrate didn't: they were 0.44 eV off against 0.38, though 70% of those measured at 0.2 eV or more had the right sign. The works were compared with those of 62 pairs, mostly from liquid drops on ceramics or glass and then raised by 28% (the median by which the solid metals' calculated surface energies exceed their liquids' measured surface tensions), and were 0.76 J/m² too high on average, most of all on nitrides, SiC and diamond, and their differences were worse than predicting none (1.04 against 0.54 J/m²). The dipole is unchecked. Where two metals' barriers were calculated to differ by 0.65 eV or more, the measured difference was typically a third of that, so a ranking of metals is the calculation's, and may not hold in real contacts. The 25 electron barriers that were calculated at 0.6 eV or less, with 1.5 eV or more for holes, were 0.5 eV too low on average. About a fifth of the library was added after this comparison: most of its magnets, ordered alloys and semimetals, every crystal of over 24 atoms, and those with Pr, Nd or a noble gas. Eleven electron barriers with those metals, seven of them Cr's, were then 0.77 eV off, or 0.43 without Cr on BN, which was 2.2 eV too low. Three more were stopped unfinished.", "properties": {"electron barrier": {"bar": "missed, with an error in a change of substrate of 0.63 eV, against a bar of 0.40 and 1.31 for predicting no change", "least_change_taken_as_resolved": "0.65 eV"}, "hole barrier": {"bar": "missed, with an error in a change of substrate of 0.80 eV, against a bar of 0.40 and 1.71 for predicting no change", "least_change_taken_as_resolved": "0.8 eV"}}, "failed": {"a barrier's change between two metals on one substrate": "an error of 0.44 eV, against a bar of 0.40 and 0.38 for predicting no change", "work of separation": "an error in a change of 1.04 J/m², against a bar of 0.45 and 0.54 for predicting no change"}}, "warnings": ["Nothing tests how far the two crystals would react in time, or whether this interface could be grown. Other faces, endings or oxygen contents can give very different values."], "caution": "Some of these results are doubtful; see the notes after them.", "substrate": {"formula": "BaNiO3", "space_group": "P6_3/mmc", "lattice_lengths_A": [5.616, 5.616, 4.764], "face": "(11-20)", "cells_in_the_ending": 1, "outer_planes_before_relaxing": "O₂, Ba₂Ni₂O₂ at 1.2 Å, O₂ at 2.5 Å, O₂ at 2.8 Å", "on_the_relaxed_bare_face": "each element's outermost atom lies at a depth of 0.0 Å for O, 1.2 Å for Ni and 1.2 Å for Ba", "hse06_gap_eV": 3.2, "r2scan_rvv10_gap_without_spin_orbit_coupling_eV": 1.62, "spin_orbit_coupling_included": true, "bare_ionisation_energy_eV": 7.12, "bare_electron_affinity_eV": 3.93}, "film": {"formula": "HfC", "space_group": "Fm-3m", "lattice_lengths_A": [4.632, 4.632, 4.632], "face": "(100)", "cells_in_the_ending": 1, "outer_planes_before_relaxing": "HfC, HfC at 2.3 Å", "on_the_relaxed_bare_face": "each element's outermost atom lies at a depth of 0.0 Å for C and 0.1 Å for Hf", "note": "The lattice lengths are the unstrained crystal's, and the bare levels the strained film's.", "bare_work_function_eV": 4.31}, "fit": "4 cells of HfC(100) on 1 of BaNiO₃(11-20), with [001] along [0001], in 46.3 Å² and 120 atoms; the film is strained by +5.0% and +2.8% in the plane and −1.2% along its normal", "values": {"electron_barrier_eV": 0.56, "hole_barrier_eV": 2.64, "work_of_separation_J_per_m2": 1.92, "shortest_distance_across_A": 1.4, "interface_dipole_eV": -0.17}, "standard_errors": {}, "definitions": {"electron_barrier_eV": "The substrate's conduction edge less the Fermi level.", "hole_barrier_eV": "The Fermi level less the substrate's valence edge.", "work_of_separation_J_per_m2": "The energy to part the interface into two relaxed slabs, with the film still strained.", "shortest_distance_across_A": "The shortest distance between an atom of the substrate and one of the film.", "interface_dipole_eV": "How far joining raises the film's levels against the substrate's, from where a common vacuum level puts them."}, "search": ["the learned potential PET-MAD, with D3's dispersion, relaxed 32 placings, and has a work of separation of 2.14 J/m² for this one", "BaNiO₃ ends, before relaxing and in one cell of its face, in O₂, Ba₂Ni₂O₂ at 1.2 Å, O₂ at 2.5 Å, O₂ at 2.8 Å", "HfC ends, before relaxing and in one cell of its face, in HfC, HfC at 2.3 Å"], "other_endings": [], "bonding": "shortest distance across 1.40 Å (C–O, the film's atom first); contacts within 1.17 times their covalent radii and 0.7 Å of both atoms' shortest: C–O 4.3 per nm² at 1.40 Å, Hf–O 4.3 per nm² at 2.19 Å, Hf–Ba 4.3 per nm² at 3.37 Å", "structure": {"cell_A": [[4.764, 0.0, 0.0], [0.0, 9.726, 0.0], [0.0, 0.0, 46.08]], "symbols": "O O Ba Ba Ni Ni O O O O O O Ba Ba Ni Ni O O O O O O Ba Ba Ni Ni O O O O O O Ba Ba Ni Ni O O O O O O Ba Ba Ni Ni O O O O O O Ba Ba Ni Ni O O O O O O Ba Ba Ni Ni O O O O O O Ba Ba Ni Ni O O O O Hf C Hf C Hf C Hf C Hf C Hf C Hf C Hf C Hf C Hf C Hf C Hf C Hf C Hf C Hf C Hf C Hf C Hf C Hf C Hf C", "substrate_atoms": 80, "positions_from_the_learned_potential_A": [[1.18, 9.01, 6.68], [3.56, 0.71, 6.68], [1.19, 6.75, 7.92], [3.56, 2.98, 7.93], [2.37, 0.0, 7.86], [4.75, 0.0, 7.86], [3.56, 8.26, 7.9], [1.18, 1.46, 7.9], [3.56, 0.74, 9.15], [1.18, 8.98, 9.16], [1.19, 4.15, 9.26], [3.57, 5.58, 9.26], [1.18, 1.58, 10.67], [3.57, 8.14, 10.67], [2.38, 4.86, 10.53], [0.0, 4.86, 10.53], [3.57, 3.42, 10.55], [1.19, 6.31, 10.55], [3.57, 5.57, 11.78], [1.19, 4.16, 11.78], [1.19, 9.01, 12.21], [3.57, 0.72, 12.21], [1.19, 6.48, 13.46], [3.57, 3.24, 13.46], [2.38, 0.0, 13.46], [0.0, 0.0, 13.46], [3.57, 8.28, 13.46], [1.19, 1.44, 13.46], [3.57, 0.72, 14.71], [1.19, 9.01, 14.71], [1.19, 4.14, 15.02], [3.57, 5.58, 15.02], [1.19, 1.62, 16.27], [3.57, 8.11, 16.27], [2.38, 4.86, 16.27], [0.0, 4.86, 16.27], [3.57, 3.42, 16.27], [1.19, 6.31, 16.27], [3.57, 5.58, 17.52], [1.19, 4.14, 17.52], [1.19, 9.01, 17.83], [3.57, 0.72, 17.83], [1.19, 6.48, 19.08], [3.57, 3.24, 19.08], [2.38, 0.0, 19.08], [0.0, 0.0, 19.08], [3.57, 8.28, 19.08], [1.19, 1.44, 19.08], [3.57, 0.72, 20.32], [1.19, 9.01, 20.32], [1.19, 4.14, 20.63], [3.57, 5.58, 20.63], [1.19, 1.62, 21.88], [3.57, 8.11, 21.88], [2.38, 4.86, 21.88], [0.0, 4.86, 21.88], [3.57, 3.42, 21.88], [1.19, 6.31, 21.88], [3.57, 5.58, 23.13], [1.19, 4.14, 23.13], [1.16, 9.0, 23.5], [3.54, 0.73, 23.5], [1.18, 6.4, 24.67], [3.56, 3.33, 24.67], [2.35, 0.0, 24.72], [4.73, 0.0, 24.73], [3.54, 8.28, 24.7], [1.16, 1.45, 24.7], [3.54, 0.74, 26.02], [1.16, 8.99, 26.02], [1.06, 4.08, 26.34], [3.44, 5.65, 26.33], [1.14, 1.72, 27.25], [3.51, 8.0, 27.25], [2.47, 4.84, 27.69], [0.09, 4.88, 27.7], [3.71, 3.41, 27.92], [1.33, 6.31, 27.92], [4.4, 5.34, 29.63], [2.01, 4.38, 29.64], [3.82, 3.64, 39.33], [1.44, 3.64, 39.4], [1.44, 3.65, 37.11], [3.82, 3.64, 37.15], [3.82, 3.65, 34.85], [1.44, 3.65, 34.85], [1.44, 3.68, 32.58], [3.81, 3.67, 32.46], [3.8, 3.26, 30.12], [1.43, 3.23, 30.13], [3.82, 8.51, 39.33], [1.44, 8.51, 39.4], [1.44, 8.51, 37.11], [3.82, 8.51, 37.15], [3.82, 8.51, 34.85], [1.44, 8.51, 34.85], [1.45, 8.48, 32.64], [3.83, 8.51, 32.61], [3.85, 8.62, 30.49], [1.49, 8.62, 30.32], [1.44, 6.08, 39.33], [3.82, 6.08, 39.4], [3.82, 6.08, 37.11], [1.44, 6.08, 37.15], [1.44, 6.08, 34.85], [3.82, 6.08, 34.85], [3.82, 6.05, 32.58], [1.43, 6.05, 32.46], [1.41, 6.46, 30.13], [3.81, 6.49, 30.13], [1.44, 1.21, 39.33], [3.82, 1.21, 39.4], [3.82, 1.22, 37.11], [1.44, 1.21, 37.15], [1.44, 1.21, 34.85], [3.82, 1.22, 34.85], [3.83, 1.25, 32.64], [1.45, 1.21, 32.61], [1.47, 1.11, 30.49], [3.87, 1.1, 30.31]], "relaxed_positions_A": [[1.18, 9.01, 6.68], [3.56, 0.71, 6.68], [1.19, 6.75, 7.92], [3.56, 2.98, 7.93], [2.37, 0.0, 7.86], [4.75, 0.0, 7.86], [3.56, 8.26, 7.9], [1.18, 1.46, 7.9], [3.56, 0.74, 9.15], [1.18, 8.98, 9.16], [1.19, 4.15, 9.26], [3.57, 5.58, 9.26], [1.18, 1.58, 10.67], [3.57, 8.14, 10.67], [2.38, 4.86, 10.53], [0.0, 4.86, 10.53], [3.57, 3.42, 10.55], [1.19, 6.31, 10.55], [3.57, 5.57, 11.78], [1.19, 4.16, 11.78], [1.19, 9.01, 12.21], [3.57, 0.72, 12.21], [1.19, 6.48, 13.46], [3.57, 3.24, 13.46], [2.38, 0.0, 13.46], [0.0, 0.0, 13.46], [3.57, 8.28, 13.46], [1.19, 1.44, 13.46], [3.57, 0.72, 14.71], [1.19, 9.01, 14.71], [1.19, 4.14, 15.02], [3.57, 5.58, 15.02], [1.19, 1.62, 16.27], [3.57, 8.11, 16.27], [2.38, 4.86, 16.27], [0.0, 4.86, 16.27], [3.57, 3.42, 16.27], [1.19, 6.31, 16.27], [3.57, 5.58, 17.52], [1.19, 4.14, 17.52], [1.19, 9.01, 17.83], [3.57, 0.72, 17.83], [1.19, 6.48, 19.08], [3.57, 3.24, 19.08], [2.38, 0.0, 19.08], [0.0, 0.0, 19.08], [3.57, 8.28, 19.08], [1.19, 1.44, 19.08], [3.57, 0.72, 20.32], [1.19, 9.01, 20.32], [1.19, 4.14, 20.63], [3.57, 5.58, 20.63], [1.19, 1.62, 21.88], [3.57, 8.11, 21.88], [2.38, 4.86, 21.88], [0.0, 4.86, 21.88], [3.57, 3.42, 21.88], [1.19, 6.31, 21.88], [3.57, 5.58, 23.13], [1.19, 4.14, 23.13], [1.17, 9.0, 23.46], [3.55, 0.73, 23.46], [1.1, 6.36, 24.75], [3.49, 3.37, 24.75], [2.36, -0.0, 24.68], [4.74, 0.0, 24.68], [3.56, 8.3, 24.66], [1.18, 1.43, 24.66], [3.55, 0.73, 25.97], [1.17, 9.0, 25.97], [0.9, 4.03, 26.22], [3.28, 5.69, 26.22], [1.16, 1.77, 27.23], [3.54, 7.95, 27.23], [2.54, 4.93, 27.73], [0.16, 4.8, 27.73], [3.7, 3.4, 27.91], [1.32, 6.32, 27.91], [4.46, 5.32, 29.67], [2.08, 4.4, 29.67], [3.85, 3.64, 39.35], [1.47, 3.64, 39.42], [1.47, 3.65, 37.13], [3.84, 3.64, 37.17], [3.85, 3.64, 34.87], [1.47, 3.65, 34.87], [1.47, 3.68, 32.58], [3.83, 3.68, 32.5], [3.83, 3.26, 30.1], [1.46, 3.23, 30.12], [3.85, 8.51, 39.35], [1.47, 8.51, 39.42], [1.47, 8.51, 37.13], [3.84, 8.51, 37.17], [3.85, 8.51, 34.87], [1.47, 8.51, 34.87], [1.48, 8.49, 32.66], [3.85, 8.52, 32.64], [3.87, 8.62, 30.52], [1.53, 8.63, 30.37], [1.46, 6.07, 39.35], [3.85, 6.08, 39.42], [3.85, 6.08, 37.13], [1.46, 6.07, 37.17], [1.46, 6.08, 34.87], [3.85, 6.08, 34.87], [3.85, 6.04, 32.58], [1.45, 6.04, 32.5], [1.45, 6.46, 30.1], [3.84, 6.5, 30.12], [1.46, 1.21, 39.35], [3.85, 1.21, 39.42], [3.85, 1.21, 37.13], [1.46, 1.21, 37.17], [1.46, 1.21, 34.87], [3.85, 1.22, 34.87], [3.86, 1.24, 32.66], [1.47, 1.2, 32.64], [1.48, 1.1, 30.52], [3.91, 1.09, 30.37]], "largest_force_eV_per_A": 0.049}, "notes_on_the_results": {"known_limit": "Against measurements of liquid metals on crystals with a gap, this method's works of separation did worse than predicting no change. They are those of ideal, clean faces, and can be many times the measured ones, above all on diamond, SiC and nitrides. ", "warnings": ["Alone, the slab of BaNiO₃ has states deep in its gap, as a face that isn't fully reconstructed does. Its bare levels, the dipole and the work may therefore be far from a real surface's, and so may the line-up where the crystals hardly bond.", "The joined cell has rearranged, moving an atom of O in BaNiO₃ by 1.3 Å, and another search could end elsewhere.", "The crystals have begun to react or mix, and the values include that. These atoms have lost at least half of their shortest bonds to their own crystal, and are bonded to the other: 2 O of BaNiO₃ (from Ni to C)."]}, "run_times": ["structure search with the learned potential PET-MAD and D3 (120 atoms): 199 s on 16 vCPUs (AMD EPYC).", "r²SCAN+rVV10 potentials and edges of a bulk crystal in our DFT code (10 atoms): 5 s on 16 vCPUs (AMD EPYC).", "HSE06 band edges of a bulk crystal in our DFT code (10 atoms): 9 s on 16 vCPUs (AMD EPYC).", "r²SCAN+rVV10 relaxation of a slab in our DFT code, 3 runs (40 to 120 atoms): 23 to 342 s each on 16 vCPUs (AMD EPYC).", "r²SCAN+rVV10 single point of a slab in our DFT code, 3 runs (40 to 120 atoms): 25 to 461 s each on 16 vCPUs (AMD EPYC, Intel Xeon)."]}